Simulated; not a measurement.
{"formula": "Ni3CoTe8", "space_group": "C2/m", "property": "Bader charges", "method": {"name": "r²SCAN+rVV10, with Bader's analysis of the density", "program": "our DFT code", "known_error": "In our tests on over 100 crystals, our DFT code's and VASP's mean charges of an element differed by 0.01 e in the median, and by about 0.3 e at most, in perchlorates, where our DFT code's match a calculation with all the electrons."}, "notes": ["A Bader charge is not an oxidation state: in a salt it's usually smaller, and in an alloy it also counts how the atoms share the space.", "Our own script averages the atoms' charges, and gives any maximum of the density on a bond between two like atoms of a non-metal or metalloid to those atoms.", "Electrons between the atoms, as in an electride, count as an atom's unless the density has a maximum there.", "The values leave out spin–orbit coupling."], "values": {"mean_charges_e": {"Ni": 0.06, "Co": 0.12, "Te": -0.04}, "mean_basin_volumes_Å3": {"Ni": 12.6, "Co": 12.1, "Te": 27.8}}, "structure": {"cell": {"a": 10.674, "b": 7.676, "c": 8.502, "beta": 128.54}, "sites": [["Ni", "2a", 0, 0, 0], ["Ni", "4f", 0.25, 0.25, 0.5], ["Co", "2b", 0, 0.5, 0], ["Te", "4i", 0.0476, 0, 0.3341], ["Te", "4i", 0.4539, 0, 0.6692], ["Te", "8j", 0.2031, 0.2533, 0.1622]], "relaxed_in": "r²SCAN+rVV10", "starting_structure": "a guess, made by putting other elements into a known structure and scaling its cell"}, "ground_state": {"method": "r²SCAN+rVV10", "program": "our DFT code", "energy_above_hull_meV_per_atom": 0, "magnetic_order": "none"}, "run_times": {"this_property": ["Our DFT code, r²SCAN+rVV10 single point with Bader charges (12 atoms, 336 k-points): 62 s on 16 vCPUs (Intel Xeon)."]}}